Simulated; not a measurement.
{"material": "P-4m2 InGaSb₂(112) [zincblende (110)] on P4₂/nmc HfO₂(100)", "family": "junctions of semiconductors and insulators", "design": {"substrate": "HfO2 P4_2/nmc", "film": "InGaSb2", "fit": 1}, "method": "One abrupt interface between two stoichiometric slabs in vacuum, at 0 K, with the film strained to the substrate. Indices are on the axes of each space group's standard setting. Each crystal was relaxed beforehand in r²SCAN+rVV10 in VASP. The learned potential PET-MAD ranked its faces and endings, and with D3 chose the arrangement, and but for magnetic metals and some other magnets set the film's thinning and inner displacements and each slab's far face, which DFT holds as they are. r²SCAN+rVV10 in our DFT code (PAW, 480 eV, dipole correction) relaxed up to 6 Å on each side of the interface, and the same atoms of each slab alone, for up to three pairs of endings. The values are those of the pair with the highest work of separation less the cost of its two cuts, which is the potential's less what the bare slabs gain in DFT. Band edges are those of the unstrained bulk crystals in HSE06, plus any spin–orbit shift from r²SCAN in VASP, lined up by the atoms' potentials in each slab's middle, and followed to the interface along any field there.", "check_against_measurements": {"summary": "The valence offsets were compared with published measurements on 103 pairs, whatever face was measured, and the conduction offsets on 40, many of them derived from measured gaps. They were 0.91 and 0.93 eV off (root mean square). Half of the valence offsets were within 0.38 eV, but 19 missed by over 1 eV, and the worst by 3.9 eV. Sorted afterwards, those with a face that is said to be made neutral by a partly filled plane, or with a warning of a field, did no better than predicting no change, and those with a gap of over 6 eV were about 1.2 eV off. The work and the dipole are unchecked. About a fifth of the library was added after this comparison: most of its magnets, ordered alloys and semimetals, every crystal of over 24 atoms, and those with Pr, Nd or a noble gas.", "properties": {"valence offset": {"bar": "missed, with a mean error in a change of 0.92 eV, against a bar of 0.35 and 1.76 for predicting no change", "least_change_taken_as_resolved": "0.95 eV"}, "conduction offset": {"bar": "missed, with a mean error in a change of 0.70 eV, against a bar of 0.35 and 1.42 for predicting no change", "least_change_taken_as_resolved": "0.95 eV"}}}, "warnings": ["InGaSb₂ is a small ordered cell, which stands for a crystal whose mixed atoms are usually disordered. Its gap and band edges may differ from a random one's by a few tenths of an eV.", "Nothing tests how far the two crystals would react in time, or whether this interface could be grown. Other faces, endings or oxygen contents can give very different values."], "caution": "Some of these results are doubtful; see the notes after them.", "substrate": {"formula": "HfO2", "space_group": "P4_2/nmc", "lattice_lengths_A": [3.564, 3.564, 5.152], "face": "(100)", "cells_in_the_ending": 1, "outer_planes_before_relaxing": "HfO₂, HfO₂ at 1.8 Å", "on_the_relaxed_bare_face": "each element's outermost atom lies at a depth of 0.0 Å for O and 0.3 Å for Hf", "hse06_gap_eV": 6.3, "r2scan_rvv10_gap_without_spin_orbit_coupling_eV": 5.16, "spin_orbit_coupling_included": true, "bare_ionisation_energy_eV": 7.18, "bare_electron_affinity_eV": 0.88}, "film": {"formula": "InGaSb2", "space_group": "P-4m2", "lattice_lengths_A": [4.445, 4.445, 6.388], "face": "(112)", "cells_in_the_ending": 1, "outer_planes_before_relaxing": "InGaSb₂, InGaSb₂ at 2.3 Å", "on_the_relaxed_bare_face": "each element's outermost atom lies at a depth of 0.0 Å for Sb, 0.9 Å for In and 0.9 Å for Ga", "note": "The lattice lengths are the unstrained crystal's, and the bare levels the strained film's.", "hse06_gap_eV": 0.11, "r2scan_rvv10_gap_without_spin_orbit_coupling_eV": 0.06, "spin_orbit_coupling_included": true, "bare_ionisation_energy_eV": 4.45, "bare_electron_affinity_eV": 4.34}, "fit": "1 cell of InGaSb₂(112) on 3 of HfO₂(100), with [1-10] along [011], in 55.1 Å² and 139 atoms; the film is strained by +0.2% and −2.4% in the plane and +0.7% along its normal", "values": {"valence_offset_eV": 4.04, "conduction_offset_eV": -2.15, "work_of_separation_J_per_m2": 0.84, "shortest_distance_across_A": 1.82, "interface_dipole_eV": 1.31, "alignment": "straddling (type I), with the lower conduction edge in InGaSb₂ and the higher valence edge in InGaSb₂"}, "standard_errors": {}, "definitions": {"valence_offset_eV": "The film's valence edge less the substrate's.", "conduction_offset_eV": "The film's conduction edge less the substrate's.", "work_of_separation_J_per_m2": "The energy to part the interface into two relaxed slabs, with the film still strained.", "shortest_distance_across_A": "The shortest distance between an atom of the substrate and one of the film.", "interface_dipole_eV": "How far joining raises the film's levels against the substrate's, from where a common vacuum level puts them."}, "search": ["the learned potential PET-MAD, with D3's dispersion, relaxed 32 placings, and has a work of separation of 0.85 J/m² for this one", "HfO₂ ends, before relaxing and in one cell of its face, in HfO₂, HfO₂ at 1.8 Å", "InGaSb₂ ends, before relaxing and in one cell of its face, in InGaSb₂, InGaSb₂ at 2.3 Å", "InGaSb₂'s indices are on its ordered cell's axes, and its (112) is the (110) face of its parent zincblende"], "other_endings": [], "bonding": "shortest distance across 1.82 Å (Ga–O, the film's atom first); contacts within 1.17 times their covalent radii and 0.7 Å of both atoms' shortest: Ga–O 1.8 per nm² at 1.82 Å, Sb–Hf 3.6 per nm² at 3.11–3.21 Å", "structure": {"cell_A": [[3.564, 5.152, 0.0], [-7.128, 5.152, 0.0], [0.0, 0.0, 56.0]], "symbols": "Hf O O Hf O O Hf O O Hf O O Hf O O Hf O O Hf O O Hf O O Hf O O Hf O O Hf O O Hf O O Hf O O Hf O O Hf O O Hf O O Hf O O Hf O O Hf O O Hf O O Hf O O Hf O O Hf O O Hf O O Hf O O Hf O O Hf O O Hf O O Hf O O Hf O O Hf O O Hf O O Hf O O Sb In Ga Sb Sb In Ga Sb Sb In Ga Sb Sb In Ga Sb Sb In Ga Sb Sb In Ga Sb Sb In Ga Sb Sb In Ga Sb Sb In Ga Sb Sb In Ga Sb", "substrate_atoms": 99, "positions_from_the_learned_potential_A": [[-3.56, 7.2, 7.56], [-1.78, 6.06, 7.22], [-1.78, 8.49, 7.28], [-1.78, 4.68, 8.82], [-3.56, 5.85, 9.07], [-3.57, 8.47, 9.12], [-3.56, 7.67, 11.05], [-1.78, 6.72, 11.04], [-5.35, 4.14, 10.88], [-1.78, 5.15, 12.72], [-3.56, 6.19, 12.72], [-3.56, 8.77, 12.72], [-3.56, 7.73, 14.5], [-1.78, 6.69, 14.5], [-5.35, 4.11, 14.5], [-1.78, 5.15, 16.29], [-3.56, 6.19, 16.29], [-3.56, 8.77, 16.29], [-3.56, 7.73, 18.07], [-1.78, 6.69, 18.07], [-5.35, 4.11, 18.07], [-1.78, 5.15, 19.85], [-3.56, 6.19, 19.85], [-3.56, 8.77, 19.85], [-3.52, 7.74, 21.64], [-1.75, 6.69, 21.65], [-5.42, 4.07, 21.57], [-1.69, 5.14, 23.54], [-3.53, 6.13, 23.36], [-3.37, 8.78, 23.66], [-3.76, 7.39, 25.2], [-1.71, 6.7, 25.11], [-3.47, 7.9, 27.0], [-0.0, 2.05, 7.56], [-5.35, 6.06, 7.22], [1.78, 3.34, 7.28], [-5.35, 4.68, 8.82], [0.0, 0.69, 9.07], [-0.0, 3.31, 9.12], [0.0, 2.52, 11.05], [-5.35, 6.72, 11.04], [1.78, 4.14, 10.88], [-5.35, 5.15, 12.72], [0.0, 1.04, 12.72], [0.0, 3.61, 12.72], [0.0, 2.58, 14.5], [-5.35, 6.69, 14.5], [1.78, 4.11, 14.5], [-5.35, 5.15, 16.29], [0.0, 1.04, 16.29], [0.0, 3.61, 16.29], [0.0, 2.58, 18.07], [-5.35, 6.69, 18.07], [1.78, 4.11, 18.07], [-5.35, 5.15, 19.85], [0.0, 1.04, 19.85], [0.0, 3.61, 19.85], [-0.07, 2.53, 21.57], [-5.35, 6.66, 21.7], [1.98, 4.14, 21.71], [-5.36, 5.17, 23.29], [-0.12, 1.04, 23.34], [0.06, 3.59, 23.33], [-0.03, 2.32, 24.98], [-5.42, 6.12, 25.15], [1.66, 3.53, 25.22], [-0.0, 7.2, 7.56], [1.78, 6.06, 7.22], [-1.78, 3.34, 7.28], [1.78, 4.68, 8.82], [0.0, 5.85, 9.07], [-3.57, 3.31, 9.12], [0.0, 7.67, 11.05], [-1.78, 1.57, 11.04], [-1.78, 4.14, 10.88], [1.78, 5.15, 12.72], [-0.0, 6.19, 12.72], [-3.56, 3.61, 12.72], [-3.56, 2.58, 14.5], [-1.78, 1.54, 14.5], [-1.78, 4.11, 14.5], [1.78, 5.15, 16.29], [-0.0, 6.19, 16.29], [-3.56, 3.61, 16.29], [-3.56, 2.58, 18.07], [-1.78, 1.54, 18.07], [-1.78, 4.11, 18.07], [1.78, 5.15, 19.85], [-0.0, 6.19, 19.85], [-3.56, 3.61, 19.85], [-3.56, 2.58, 21.61], [-1.81, 1.61, 21.43], [-1.87, 4.13, 21.72], [1.81, 4.84, 23.68], [0.14, 6.14, 23.4], [-3.87, 3.58, 23.54], [0.19, 7.5, 25.04], [1.8, 6.29, 25.31], [-1.7, 3.71, 25.05], [0.23, 4.78, 48.78], [-2.38, 5.18, 47.92], [1.23, 2.55, 47.86], [-3.4, 7.68, 48.62], [0.1, 0.84, 46.22], [0.87, 6.01, 46.28], [-2.65, 8.61, 46.23], [-3.58, 3.52, 46.06], [-3.45, 7.33, 44.0], [0.9, 2.22, 43.92], [-2.65, 4.79, 43.92], [-0.01, 4.85, 43.84], [-3.48, 3.49, 41.74], [-2.69, 8.68, 41.67], [0.89, 6.1, 41.66], [-0.04, 1.01, 41.58], [0.06, 4.8, 39.49], [-2.72, 4.83, 39.41], [0.86, 2.26, 39.4], [-3.63, 7.47, 39.33], [0.03, 0.95, 37.23], [0.82, 6.14, 37.15], [-2.73, 8.72, 37.15], [-3.66, 3.63, 37.07], [-3.57, 7.42, 34.97], [0.79, 2.3, 34.9], [-2.76, 4.88, 34.89], [-0.12, 4.94, 34.81], [-3.53, 3.62, 32.65], [-2.74, 8.77, 32.69], [0.78, 6.21, 32.66], [-0.14, 1.08, 32.56], [-0.06, 4.81, 30.55], [-2.82, 4.93, 30.18], [0.81, 2.3, 30.36], [-3.7, 7.57, 30.42], [0.12, 1.25, 28.07], [1.01, 6.53, 28.67], [-2.83, 8.93, 28.34], [-3.81, 3.72, 27.82]], "relaxed_positions_A": [[-3.56, 7.2, 7.56], [-1.78, 6.06, 7.22], [-1.78, 8.49, 7.28], [-1.78, 4.68, 8.82], [-3.56, 5.85, 9.07], [-3.57, 8.47, 9.12], [-3.56, 7.67, 11.05], [-1.78, 6.72, 11.04], [-5.35, 4.14, 10.88], [-1.78, 5.15, 12.72], [-3.56, 6.19, 12.72], [-3.56, 8.77, 12.72], [-3.56, 7.73, 14.5], [-1.78, 6.69, 14.5], [-5.35, 4.11, 14.5], [-1.78, 5.15, 16.29], [-3.56, 6.19, 16.29], [-3.56, 8.77, 16.29], [-3.56, 7.73, 18.07], [-1.78, 6.69, 18.07], [-5.35, 4.11, 18.07], [-1.78, 5.15, 19.85], [-3.56, 6.19, 19.85], [-3.56, 8.77, 19.85], [-3.52, 7.75, 21.66], [-1.75, 6.7, 21.63], [-5.41, 4.08, 21.57], [-1.69, 5.14, 23.55], [-3.53, 6.12, 23.33], [-3.37, 8.77, 23.65], [-3.76, 7.38, 25.21], [-1.7, 6.68, 25.09], [-3.46, 7.93, 26.98], [-0.0, 2.05, 7.56], [-5.35, 6.06, 7.22], [1.78, 3.34, 7.28], [-5.35, 4.68, 8.82], [0.0, 0.69, 9.07], [-0.0, 3.31, 9.12], [0.0, 2.52, 11.05], [-5.35, 6.72, 11.04], [1.78, 4.14, 10.88], [-5.35, 5.15, 12.72], [0.0, 1.04, 12.72], [0.0, 3.61, 12.72], [0.0, 2.58, 14.5], [-5.35, 6.69, 14.5], [1.78, 4.11, 14.5], [-5.35, 5.15, 16.29], [0.0, 1.04, 16.29], [0.0, 3.61, 16.29], [0.0, 2.58, 18.07], [-5.35, 6.69, 18.07], [1.78, 4.11, 18.07], [-5.35, 5.15, 19.85], [0.0, 1.04, 19.85], [0.0, 3.61, 19.85], [-0.07, 2.54, 21.58], [-5.36, 6.68, 21.69], [1.97, 4.15, 21.7], [-5.37, 5.18, 23.29], [-0.13, 1.05, 23.32], [0.06, 3.61, 23.33], [-0.03, 2.31, 24.99], [-5.42, 6.12, 25.13], [1.66, 3.52, 25.21], [-0.0, 7.2, 7.56], [1.78, 6.06, 7.22], [-1.78, 3.34, 7.28], [1.78, 4.68, 8.82], [0.0, 5.85, 9.07], [-3.57, 3.31, 9.12], [0.0, 7.67, 11.05], [-1.78, 1.57, 11.04], [-1.78, 4.14, 10.88], [1.78, 5.15, 12.72], [0.0, 6.19, 12.72], [-3.56, 3.61, 12.72], [-3.56, 2.58, 14.5], [-1.78, 1.54, 14.5], [-1.78, 4.11, 14.5], [1.78, 5.15, 16.29], [0.0, 6.19, 16.29], [-3.56, 3.61, 16.29], [-3.56, 2.58, 18.07], [-1.78, 1.54, 18.07], [-1.78, 4.11, 18.07], [1.78, 5.15, 19.85], [0.0, 6.19, 19.85], [-3.56, 3.61, 19.85], [-3.56, 2.59, 21.62], [-1.81, 1.63, 21.42], [-1.87, 4.14, 21.72], [1.81, 4.84, 23.69], [0.15, 6.15, 23.37], [-3.88, 3.59, 23.54], [0.19, 7.5, 25.04], [1.79, 6.28, 25.3], [-1.71, 3.69, 25.03], [0.22, 4.81, 48.77], [-2.39, 5.2, 47.91], [1.22, 2.57, 47.85], [-3.41, 7.7, 48.61], [0.09, 0.86, 46.21], [0.86, 6.03, 46.27], [-2.66, 8.63, 46.21], [-3.58, 3.54, 46.04], [-3.46, 7.36, 43.99], [0.9, 2.24, 43.91], [-2.65, 4.82, 43.9], [-0.01, 4.88, 43.83], [-3.49, 3.51, 41.73], [-2.69, 8.7, 41.65], [0.88, 6.13, 41.65], [-0.04, 1.03, 41.57], [0.05, 4.82, 39.47], [-2.72, 4.86, 39.4], [0.86, 2.28, 39.39], [-3.64, 7.49, 39.31], [0.02, 0.98, 37.22], [0.81, 6.17, 37.14], [-2.74, 8.74, 37.14], [-3.66, 3.65, 37.06], [-3.57, 7.44, 34.96], [0.78, 2.32, 34.88], [-2.77, 4.9, 34.88], [-0.13, 4.96, 34.8], [-3.53, 3.64, 32.62], [-2.74, 8.78, 32.69], [0.77, 6.24, 32.66], [-0.15, 1.09, 32.54], [-0.04, 4.86, 30.52], [-2.8, 4.95, 30.17], [0.78, 2.33, 30.36], [-3.73, 7.58, 30.39], [0.15, 1.28, 28.02], [1.03, 6.53, 28.6], [-2.82, 8.96, 28.33], [-3.81, 3.74, 27.78]], "largest_force_eV_per_A": 0.078}, "notes_on_the_results": {"warnings": ["r²SCAN inverts InGaSb₂'s bands, at least with spin–orbit coupling, so its shifts are those of its p and s levels at Γ, which were told apart once beforehand. Its edges are less sure for that.", "The joined cell has rearranged, moving an atom of O in HfO₂ by 2.8 Å, and another search could end elsewhere.", "The crystals have begun to react or mix, and the values include that. These atoms have lost at least half of their shortest bonds to their own crystal, and are bonded to the other: 1 O of HfO₂ (from Hf to Ga)."]}, "run_times": ["structure search with the learned potential PET-MAD and D3 (139 atoms): 331 s on 16 vCPUs (AMD EPYC).", "r²SCAN+rVV10 potentials and edges of a bulk crystal in our DFT code, 2 runs (4 to 6 atoms): 4 s each on 16 vCPUs (AMD EPYC).", "HSE06 band edges of a bulk crystal in our DFT code, 2 runs (4 to 6 atoms): 6 to 7 s each on 16 vCPUs (AMD EPYC).", "r²SCAN+rVV10 relaxation of a slab in our DFT code, 3 runs (40 to 139 atoms): 31 to 931 s each on 16 vCPUs (AMD EPYC, Intel Xeon).", "r²SCAN+rVV10 single point of a slab in our DFT code, 3 runs (40 to 139 atoms): 96 to 441 s each on 16 vCPUs (AMD EPYC, Intel Xeon)."]}